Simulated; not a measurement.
{"formula": "Y7Rh2S2", "space_group": "Imm2", "property": "orbital make-up of the electronic states", "method": {"name": "r²SCAN, with Löwdin's projections of the states", "program": "our DFT code", "known_error": "In our tests on 61 crystals, our DFT code and VASP agreed within 0.05 eV on a centre and 1 point on a share nine times in ten, but another choice of orbitals often changes a share by 10 to 60% of itself, and typically moves a centre by 0.1 eV, or by 0.3 for an early metal's d and 0.7 for a metal's p."}, "notes": ["Our DFT code projects the states on free atoms' orbitals, made orthogonal by Löwdin's method, and our own script averages over energy, so counts and shares are approximate.", "A shell's centre is the mean energy of the middle 80% of its filled states, over all its element's atoms, and its marks are the means around their 10% and 90% points. Its count includes its share of the bonds, so a formally empty shell has one too.", "Energies are from the Fermi level, and states are counted down to −12 eV, or −17 for Y 4d and S 3p. A shell may have gaps between its marks, so its centre is a mean and needn't be a level. Weight in a distant band can pull a mark far out, and the centre too.", "Densities of states are of both spins, and are converged to about 5%, except beside narrow peaks and in dips. Those at the Fermi level are averaged over about 0.1 eV, so beside a steep edge they take in its tail.", "The rest of the states lies in shells that aren't named, such as most elements' outer s, or in no orbital, as between the atoms. Most metals' empty p shells aren't projected on, so their neighbours' counts and shares take in part of that weight.", "The d shell of Y is wide enough to take in part of the neighbours' states, so its weight in the filled states and at the Fermi level can be too high."], "values": {"filled_shells": {"Y 4d": {"electrons_per_atom": 2.0, "centre_eV": -1.93, "lower_mark_eV": -5.3, "upper_mark_eV": -0.3}, "Rh 4d": {"electrons_per_atom": 8.4, "centre_eV": -2.64, "lower_mark_eV": -3.1, "upper_mark_eV": -2.1}, "S 3p": {"electrons_per_atom": 4.7, "centre_eV": -4.89, "lower_mark_eV": -5.6, "upper_mark_eV": -3.3}}, "states_at_the_fermi_level_per_eV_per_atom": 0.56, "mean_states_per_eV_per_atom_in_ranges_from_the_fermi_level": {"−1.5 to 0 eV": 0.61, "−0.3 to 0 eV": 0.68, "0 to 0.3 eV": 0.66, "0 to 1.5 eV": 0.85}, "shares_at_the_fermi_level_percent": {"Y 4d": 78, "Rh 4d": 7, "S 3p": 1, "the rest": 15}, "states_at_the_fermi_level_per_eV_per_atom_of_its_element": {"Y 4d": 0.68, "Rh 4d": 0.21, "S 3p": 0.028}}, "structure": {"cell": {"a": 3.854, "b": 15.021, "c": 9.159}, "sites": [["Y", "2a", 0, 0, 0], ["Y", "4d", 0, 0.1193, 0.3953], ["Y", "4d", 0, 0.3178, 0.6084], ["Y", "4d", 0, 0.366, 0.2395], ["Rh", "4d", 0, 0.2418, 0.9127], ["S", "2a", 0, 0, 0.6422], ["S", "2b", 0, 0.5, 0.7435]], "relaxed_in": "r²SCAN", "starting_structure": "a guess, made by putting other elements into a structure that a learned potential had relaxed, and scaling its cell"}, "ground_state": {"method": "r²SCAN", "program": "our DFT code", "energy_above_hull_meV_per_atom": 65, "magnetic_order": "none"}, "notes_on_the_results": {"notes": ["Within 1.5 eV of the Fermi level the density of states, per eV and atom and averaged over about 0.1 eV, is highest (1.08) at +1.30 eV. Within 1.5 eV of the Fermi level it is lowest (0.21) at −1.45 eV."]}, "run_times": {"this_property": ["Our DFT code, r²SCAN single point with density of states (11 atoms, 10×10×10 k-mesh, 19×19×19 k-mesh for the density of states): 3.7 min on 16 vCPUs (AMD EPYC)."]}}